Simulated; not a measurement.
{"property": "how strain changes a point defect's energies", "host": "wurtzite AlN", "formula": "AlN", "defect": "Y on a site of Al paired with an interstitial N", "symbol": "Y_Al–N_i", "method": "Plane-wave PAW DFT, in a supercell of 300 sites with one k-point at Γ, Gaussian smearing of 0.01 eV and no symmetry, at 0 K and without vibrations, dispersion or spin–orbit coupling. Each charge starts from its own lowest site, structure and spin, which a search of many sites, rebonded shapes and random moves had found in r²SCAN and HSE06, without strain and with an older build. At the charges -1, 0 and +1 the start is instead a lower state that another HSE06 run had found. HSE06 relaxed the atoms to 0.005 eV/Å without strain, and to 0.01 at each strain of the series. DD-r²SCAN and r²SCAN each moved the atoms again, without strain. Each method has its own lattice and elastic constants, and its cutoff's middle is 510 eV in HSE06, 570 eV in DD-r²SCAN and 570 eV in r²SCAN. DD-r²SCAN is a dielectric-dependent global hybrid on r²SCAN, whose 23.6% of exact exchange is the inverse of r²SCAN's optical permittivity. G₀W₀ gives only the slope of the host's gap, on r²SCAN's orbitals and lattice and among 6×6×2 k-points, and warned that its gap or screening isn't converged. Each relaxed cell was searched for lower electronic states, with an open shell's net spin held. A strained one starts from the unstrained structure and magnetic order, so another form may come lower under strain. Dipoles come from the stress less the perfect supercell's, averaged over the defect's own symmetry. Charged formation energies have Kumagai and Oba's correction, with r²SCAN's static permittivity and its slope in the strain. Their dipoles take the band edge's own slope, in place of the program's estimated offset.", "known_error": "Against measurements, and as a share of their mean size, HSE06 missed the volumes of 12 dopants in Si, Ge, GaAs and diamond by 20% on average, the pressure shifts of 16 levels in Si, Ge, GaAs and InP by 19%, and the traceless dipoles of 6 defects in Si and diamond by 26%, with every clear sign right. Most of those levels' shifts are largely the band's own. No other host was checked, and so no oxide or nitride.", "definitions": "Strain and stress are positive in tension. The conventional cell's a lies along x and its b in the plane of x and y, and tensors are listed as xx, yy, zz, yz, xz and xy. The elastic dipole is minus the formation energy's slope in the strain, with the atoms' chemical potentials fixed. The relaxation volume is that energy's slope in the pressure, where 1 Å³ is 6.24 meV/GPa. It's the crystal's change of volume at a fixed number of sites. An atom's listed neighbours are only its nearest, and may leave out bonds that are over about a tenth longer. A charged defect's values depend on where its electrons go, and have the Fermi level tied to the valence band's top unless they name the conduction band. Where a strain splits either edge, dipoles and slopes take its mean, while the series takes the highest valence state and the lowest conduction one. Under biaxial strain the crystal is a film on the named plane with a free face, and under uniaxial stress a bar along the named direction with free sides, both by linear elasticity. Slopes are for the printed orientation under each equivalent plane or direction. The series takes at each sign the one that lowers the energy most, as if the defect could turn. Each charge is oriented and turned by itself, so the difference of two charges' printed slopes needn't be a level's. The values hold only for the printed form and its copies under the host's symmetry. Any form on an unlike site or along an unlike bond (basal instead of along c, or the reverse) wasn't strained, though it can lie close in energy and have slopes of the other sign.", "notes": ["By the search and further runs it can also take the charge -3, +2 and +3, at which it wasn't strained."], "host_crystal": {"space_group": "P6_3mc", "a_b_c_Å": {"HSE06": [3.105, 3.105, 4.968], "DD-r²SCAN": [3.094, 3.094, 4.951], "r²SCAN": [3.107, 3.107, 4.979]}, "volume_per_atom_Å3": {"HSE06": 10.37, "DD-r²SCAN": 10.26, "r²SCAN": 10.41}, "bulk_modulus_GPa": {"HSE06": 212, "DD-r²SCAN": 220, "r²SCAN": 210}, "elastic_constants_in_HSE06_GPa": {"C11": 406, "C12": 140, "C13": 110, "C33": 381, "C44": 123, "C66": 133}, "band_gap_eV": {"HSE06": 5.62, "DD-r²SCAN": 6.79, "r²SCAN": 4.91}, "gap_under_pressure_meV_per_GPa": {"HSE06": 43.7, "DD-r²SCAN": 43.8, "r²SCAN": 42.1, "G₀W₀": 47.5}, "dipole_to_add_per_unit_charge_for_the_conduction_band_in_HSE06_eV": [12.2, 12.2, 4.4, 0.0, 0.0, 0.0]}, "states": [{"charge": 1, "net_spin_μB": 2, "structure_in_HSE06": {"point_group_within_0.04_Å": "m", "in_words": "One Y has 4 N at 2.17 to 2.19 Å and 1 N at 2.56 Å, and lies on a site of Al, which in the perfect crystal has 4 neighbours at a mean 1.89 Å. One N has 1 N at 1.26 Å and 2 Al at 1.93 to 1.94 Å, and lies 0.59 Å from a site of N, which in the perfect crystal has 4 neighbours at a mean 1.89 Å. One N has 1 N at 1.26 Å and 2 Al at 1.94 Å, and lies 0.68 Å from a site of N, which in the perfect crystal has 4 neighbours at a mean 1.89 Å. The host's other largest moves are Al by 0.37 Å, Al by 0.36 Å, Al by 0.36 Å and Al by 0.36 Å. The largest moments, in μB, are 0.78 on N and 0.69 on N.", "nearest_atoms_Å": ["N -0.40 -0.23 -0.56", "Y -0.01 -0.01 1.96", "N 0.42 0.24 -1.40", "Al 1.89 1.09 -0.49", "Al -0.04 -2.13 -0.36", "Al -1.86 1.03 -0.36", "Al 0.08 0.05 -3.29", "N 1.79 1.03 1.33", "N 0.01 -2.12 1.45", "N -1.83 1.07 1.45", "N 0.01 0.01 4.15"]}, "Bader_charges_and_volumes_in_HSE06": "Y +2.02 e and 12.5 Å³; N -0.88 e and 11.5 Å³; N -0.98 e and 11.5 Å³; the perfect host's Al +2.48 e and 3.7 Å³; the perfect host's N -2.48 e and 17.0 Å³", "elastic_dipole_eV": {"HSE06": [32.7, 29.6, 33.9, -2.1, -3.6, 2.6], "DD-r²SCAN": [33.9, 30.8, 35.2, -2.2, -3.7, 2.7], "r²SCAN": [32.7, 29.6, 34.0, -2.1, -3.6, 2.6]}, "relaxation_volume_Å3": {"HSE06": 24.3, "DD-r²SCAN": 24.3, "r²SCAN": 24.6}, "relaxation_volume_with_the_Fermi_level_at_the_conduction_band_Å3": {"HSE06": 31.3, "DD-r²SCAN": 31.3, "r²SCAN": 31.4}, "slopes_of_the_formation_energy": {"meV_per_%_of_biaxial_strain": {"(0 0 1)": {"HSE06": -428, "DD-r²SCAN": -449, "r²SCAN": -435}}, "meV_per_%_of_strain_under_uniaxial_stress": {"[1 0 0], [1 1 0]": {"HSE06": -171, "DD-r²SCAN": -180, "r²SCAN": -175}, "[0 1 0]": {"HSE06": -113, "DD-r²SCAN": -120, "r²SCAN": -116}}}}, {"charge": 0, "net_spin_μB": 1, "structure_in_HSE06": {"point_group_within_0.04_Å": "m", "in_words": "One Y has 5 N at 2.18 to 2.36 Å and 2 Al at 3.05 Å, and lies on a site of Al, which in the perfect crystal has 4 neighbours at a mean 1.89 Å. One N has 1 N at 1.36 Å and 2 Al at 1.84 Å, and lies 0.67 Å from a site of N, which in the perfect crystal has 4 neighbours at a mean 1.89 Å. One N has 1 N at 1.36 Å and 2 Al at 1.87 Å, and lies 0.71 Å from a site of N, which in the perfect crystal has 4 neighbours at a mean 1.89 Å. The host's other largest moves are N by 0.36 Å, N by 0.36 Å, Al by 0.31 Å and N by 0.31 Å. The largest moments, in μB, are 0.53 on N and 0.21 on N.", "nearest_atoms_Å": ["N 0.00 0.41 -0.44", "Y 0.00 0.07 1.90", "N 0.00 -0.48 -1.47", "Al 0.00 -0.02 -3.25", "Al 0.00 -2.05 -0.51", "Al 1.72 1.12 -0.38", "Al -1.72 1.12 -0.38", "N 1.85 1.13 1.46", "N 0.00 -2.04 1.33", "N -1.85 1.13 1.46", "N 0.00 0.05 4.15"]}, "Bader_charges_and_volumes_in_HSE06": "Y +2.03 e and 12.3 Å³; N -1.12 e and 11.7 Å³; N -1.42 e and 12.4 Å³", "elastic_dipole_eV": {"HSE06": [29.2, 37.9, 29.3, 3.4, 0.0, 0.0], "DD-r²SCAN": [30.3, 39.2, 30.7, 3.6, 0.0, 0.0], "r²SCAN": [29.1, 37.6, 29.6, 3.4, 0.0, 0.0]}, "relaxation_volume_Å3": {"HSE06": 24.2, "DD-r²SCAN": 24.2, "r²SCAN": 24.4}, "slopes_of_the_formation_energy": {"meV_per_%_of_biaxial_strain": {"(0 0 1)": {"HSE06": -502, "DD-r²SCAN": -522, "r²SCAN": -504}}, "meV_per_%_of_strain_under_uniaxial_stress": {"[1 0 0]": {"HSE06": -122, "DD-r²SCAN": -128, "r²SCAN": -125}, "[1 1 0], [0 1 0]": {"HSE06": -206, "DD-r²SCAN": -215, "r²SCAN": -207}}}}, {"charge": -1, "net_spin_μB": 0, "structure_in_HSE06": {"point_group_within_0.1_Å": "m", "in_words": "One Y has 5 N at 2.19 to 2.27 Å and 5 Al at 3.03 to 3.17 Å, and lies 0.15 Å from a site of Al, which in the perfect crystal has 4 neighbours at a mean 1.89 Å. One N has 1 N at 1.47 Å and 3 Al at 1.80 to 1.88 Å, and lies 0.70 Å from a site of N, which in the perfect crystal has 4 neighbours at a mean 1.89 Å. One N has 1 N at 1.47 Å, 1 Al at 1.77 Å and 2 Al at 2.04 Å, and lies 0.82 Å from a site of N, which in the perfect crystal has 4 neighbours at a mean 1.89 Å. The host's other largest moves are N by 0.45 Å, Al by 0.34 Å, N by 0.30 Å and N by 0.30 Å.", "nearest_atoms_Å": ["N 0.00 -0.52 -1.50", "N 0.00 0.39 -0.35", "Y 0.00 0.12 1.85", "Al 0.00 2.16 -0.40", "Al 0.00 -0.02 -3.23", "Al -1.56 -0.91 -0.54", "Al 1.56 -0.91 -0.54", "N 1.79 -1.02 1.34", "N -1.79 -1.02 1.34", "N 0.00 2.29 1.44", "N 0.00 0.06 4.12", "Al -3.16 0.02 1.97", "Al 3.16 0.02 1.97"]}, "Bader_charges_and_volumes_in_HSE06": "Y +2.02 e and 12.2 Å³; N -1.65 e and 12.5 Å³; N -1.62 e and 12.5 Å³", "elastic_dipole_eV": {"HSE06": [28.1, 40.3, 24.8, 1.9, 0.0, 0.0], "DD-r²SCAN": [29.1, 41.7, 26.2, 2.0, 0.0, 0.0], "r²SCAN": [27.8, 40.1, 25.0, 1.9, 0.0, 0.0]}, "relaxation_volume_Å3": {"HSE06": 23.2, "DD-r²SCAN": 23.2, "r²SCAN": 23.4}, "relaxation_volume_with_the_Fermi_level_at_the_conduction_band_Å3": {"HSE06": 16.2, "DD-r²SCAN": 16.2, "r²SCAN": 16.7}, "slopes_of_the_formation_energy": {"meV_per_%_of_biaxial_strain": {"(0 0 1)": {"HSE06": -541, "DD-r²SCAN": -560, "r²SCAN": -542}}, "meV_per_%_of_strain_under_uniaxial_stress": {"[1 0 0]": {"HSE06": -113, "DD-r²SCAN": -118, "r²SCAN": -114}, "[1 1 0], [0 1 0]": {"HSE06": -232, "DD-r²SCAN": -240, "r²SCAN": -233}}}}], "levels": [{"transition": "(+1/0)", "above_the_valence_band_eV": {"HSE06": 1.92, "DD-r²SCAN": 2.45, "r²SCAN": 1.43}, "growth_of_its_distance_from_the_valence_band_meV_per_GPa": {"HSE06": -1, "DD-r²SCAN": -1, "r²SCAN": -1}, "growth_of_its_distance_from_the_conduction_band_meV_per_GPa": {"HSE06": 45, "DD-r²SCAN": 45, "r²SCAN": 43}}, {"transition": "(0/-1)", "above_the_valence_band_eV": {"HSE06": 2.74, "DD-r²SCAN": 3.28, "r²SCAN": 2.19}, "growth_of_its_distance_from_the_valence_band_meV_per_GPa": {"HSE06": -6, "DD-r²SCAN": -6, "r²SCAN": -6}, "growth_of_its_distance_from_the_conduction_band_meV_per_GPa": {"HSE06": 50, "DD-r²SCAN": 50, "r²SCAN": 48}}], "agreement_of_the_methods": "Each of the defect's volumes and slopes has 3 methods. Of the 17 that aren't close to zero, they agree on every sign, and their range is a median 4% of the largest size. They agree on the order of the charges' volumes.", "series_in_HSE06": {"hydrostatic_pressure": {"volume_change_%": [-1.5, 0.0, 1.5], "pressure_GPa": [3.27, 0.0, -3.08], "band_gap_eV": [5.761, 5.623, 5.485], "charge_+1": {"change_in_formation_energy_meV": [489, 0, -475], "the_same_at_the_conduction_band_meV": [628, 0, -612], "mean_distance_from_Y_to_its_4_nearest_N_Å": [2.167, 2.177, 2.186], "mean_distance_from_N_to_its_1_nearest_N_Å": [1.263, 1.264, 1.265]}, "charge_0": {"change_in_formation_energy_meV": [487, 0, -473], "mean_distance_from_Y_to_its_5_nearest_N_Å": [2.221, 2.231, 2.241], "mean_distance_from_N_to_its_1_nearest_N_Å": [1.357, 1.36, 1.362]}, "charge_-1": {"change_in_formation_energy_meV": [466, 0, -453], "mean_distance_from_Y_to_its_5_nearest_N_Å": [2.204, 2.213, 2.222], "mean_distance_from_N_to_its_1_nearest_N_Å": [1.465, 1.468, 1.472]}, "(+1/0)_above_the_valence_band_eV": [1.92, 1.923, 1.926], "(0/-1)_above_the_valence_band_eV": [2.717, 2.738, 2.758]}, "biaxial_strain_on_(0 0 1)": {"strain_%": [-2.0, -1.0, 0.0, 1.0, 2.0], "stress_GPa": [-10.51, -5.05, 0.0, 4.65, 8.92], "volume_change_per_unit_strain": 1.42, "band_gap_eV": [6.014, 5.84, 5.623, 5.405, 5.189], "rise_of_the_valence_top_beyond_its_mean_slope_meV": [28, -2, 0, -4, -15], "charge_+1": {"change_in_formation_energy_meV": [872, 423, 0, -430, -864], "the_same_at_the_conduction_band_meV": [1263, 640, 0, -648, -1298], "mean_distance_from_Y_to_its_4_nearest_N_Å": [2.156, 2.166, 2.177, 2.187, 2.198], "mean_distance_from_N_to_its_1_nearest_N_Å": [1.263, 1.263, 1.264, 1.265, 1.266]}, "charge_0": {"change_in_formation_energy_meV": [946, 492, 0, -506, -1013], "mean_distance_from_Y_to_its_5_nearest_N_Å": [2.214, 2.221, 2.231, 2.241, 2.25], "mean_distance_from_N_to_its_1_nearest_N_Å": [1.361, 1.36, 1.36, 1.36, 1.361]}, "charge_-1": {"change_in_formation_energy_meV": [1040, 540, 0, -540, -1080], "mean_distance_from_Y_to_its_5_nearest_N_Å": [2.199, 2.206, 2.213, 2.222, 2.231], "mean_distance_from_N_to_its_1_nearest_N_Å": [1.466, 1.468, 1.468, 1.468, 1.468]}, "(+1/0)_above_the_valence_band_eV": [1.997, 1.992, 1.923, 1.847, 1.774], "(0/-1)_above_the_valence_band_eV": [2.833, 2.787, 2.738, 2.704, 2.672]}, "uniaxial_stress_along_[1 0 0]_unless_another_is_named": {"strain_%": [-1.0, 0.0, 1.0], "stress_GPa": [-3.53, 0.0, 3.35], "volume_change_per_unit_strain": 0.51, "band_gap_eV": [5.698, 5.623, 5.544], "charge_+1": {"direction": ["[0 1 0]", null, "[1 0 0]"], "change_in_formation_energy_meV": [108, 0, -176], "the_same_at_the_conduction_band_meV": [183, 0, -255], "mean_distance_from_Y_to_its_4_nearest_N_Å": [2.173, 2.177, 2.18], "mean_distance_from_N_to_its_1_nearest_N_Å": [1.263, 1.264, 1.264]}, "charge_0": {"direction": ["[1 0 0]", null, "[1 1 0]"], "change_in_formation_energy_meV": [118, 0, -216], "mean_distance_from_Y_to_its_5_nearest_N_Å": [2.229, 2.231, 2.235], "mean_distance_from_N_to_its_1_nearest_N_Å": [1.359, 1.36, 1.359]}, "charge_-1": {"direction": ["[1 0 0]", null, "[1 1 0]"], "change_in_formation_energy_meV": [110, 0, -236], "mean_distance_from_Y_to_its_5_nearest_N_Å": [2.211, 2.213, 2.217], "mean_distance_from_N_to_its_1_nearest_N_Å": [1.467, 1.468, 1.468]}, "(+1/0)_above_the_valence_band_eV": [1.933, 1.923, 1.884], "(0/-1)_above_the_valence_band_eV": [2.73, 2.738, 2.717]}}, "run_times": ["HSE06 relaxation and search for lower states of the perfect supercell, in the DFT code (300 atoms): 30 s on one H100.", "HSE06 relaxation and search for lower states, in the DFT code, 3 runs (301 atoms): 41 to 52 s each on one H100.", "HSE06 relaxations and searches for lower states under strain of the perfect supercell, in the DFT code, 5 runs (300 atoms): 50 to 97 s each on one H200.", "HSE06 relaxations and searches for lower states under strain, in the DFT code, 3 runs (301 atoms): 181 to 297 s each on one H100.", "DD-r²SCAN relaxation and search for lower states of the perfect supercell, in the DFT code (300 atoms): 43 s on one H200.", "DD-r²SCAN relaxation and search for lower states, in the DFT code, 3 runs (301 atoms): 47 to 52 s each on one H100.", "r²SCAN relaxation and search for lower states of the perfect supercell, in the DFT code (300 atoms): 66 s on 16 vCPUs (AMD EPYC).", "r²SCAN relaxation and search for lower states, in the DFT code, 3 runs (301 atoms): 249 to 362 s each on 16 vCPUs (AMD EPYC 9755)."]}